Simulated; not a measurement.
{"material": "Pnma SrZnO₂(001) on C2/c Nb₂O₅(100)", "family": "junctions of semiconductors and insulators", "design": {"substrate": "Nb2O5", "film": "SrZnO2", "fit": 1}, "method": "One abrupt interface between two stoichiometric slabs in vacuum, at 0 K, with the film strained to the substrate. Indices are on the axes of each space group's standard setting. Each crystal was relaxed beforehand in r²SCAN+rVV10 in VASP. The learned potential PET-MAD ranked its faces and endings, and with D3 chose the arrangement, and but for magnetic metals and some other magnets set the film's thinning and inner displacements and each slab's far face, which DFT holds as they are. r²SCAN+rVV10 in our DFT code (PAW, 480 eV, dipole correction) relaxed up to 6 Å on each side of the interface, and the same atoms of each slab alone, for up to three pairs of endings. The values are those of the pair with the highest work of separation less the cost of its two cuts, which is the potential's less what the bare slabs gain in DFT. Band edges are those of the unstrained bulk crystals in HSE06, plus any spin–orbit shift from r²SCAN in VASP, lined up by the atoms' potentials in each slab's middle, and followed to the interface along any field there.", "check_against_measurements": {"summary": "The valence offsets were compared with published measurements on 103 pairs, whatever face was measured, and the conduction offsets on 40, many of them derived from measured gaps. They were 0.91 and 0.93 eV off (root mean square). Half of the valence offsets were within 0.38 eV, but 19 missed by over 1 eV, and the worst by 3.9 eV. Sorted afterwards, those with a face that is said to be made neutral by a partly filled plane, or with a warning of a field, did no better than predicting no change, and those with a gap of over 6 eV were about 1.2 eV off. The work and the dipole are unchecked. About a fifth of the library was added after this comparison: most of its magnets, ordered alloys and semimetals, every crystal of over 24 atoms, and those with Pr, Nd or a noble gas.", "properties": {"valence offset": {"bar": "missed, with a mean error in a change of 0.92 eV, against a bar of 0.35 and 1.76 for predicting no change", "least_change_taken_as_resolved": "0.95 eV"}, "conduction offset": {"bar": "missed, with a mean error in a change of 0.70 eV, against a bar of 0.35 and 1.42 for predicting no change", "least_change_taken_as_resolved": "0.95 eV"}}}, "known_limit": "Our DFT code often warns that a k-mesh, which is shifted off Γ, lacks the crystal's symmetry. For 107 bulk crystals with that warning, the HSE06 gaps were within 0.1 eV of VASP's. Its effect on the slabs is untested.", "warnings": ["Nothing tests how far the two crystals would react in time, or whether this interface could be grown. Other faces, endings or oxygen contents can give very different values."], "caution": "Some of these results are doubtful; see the notes after them.", "substrate": {"formula": "Nb2O5", "space_group": "C2/c", "lattice_lengths_A": [12.77, 4.868, 5.545], "face": "(100)", "cells_in_the_ending": 1, "outer_planes_before_relaxing": "O₂, Nb₂ at 0.8 Å, O₂ at 1.2 Å, O₂ at 2.5 Å", "on_the_relaxed_bare_face": "each element's outermost atom lies at a depth of 0.0 Å for O and 0.8 Å for Nb", "hse06_gap_eV": 4.11, "r2scan_rvv10_gap_without_spin_orbit_coupling_eV": 3.09, "spin_orbit_coupling_included": true, "bare_ionisation_energy_eV": 8.77, "bare_electron_affinity_eV": 4.67}, "film": {"formula": "SrZnO2", "space_group": "Pnma", "lattice_lengths_A": [5.791, 3.333, 11.318], "face": "(001)", "cells_in_the_ending": 1, "outer_planes_before_relaxing": "O, SrZn at 1.0 Å, O₂ at 2.4 Å", "on_the_relaxed_bare_face": "each element's outermost atom lies at a depth of 0.0 Å for O, 0.8 Å for Zn and 1.0 Å for Sr", "note": "The lattice lengths are the unstrained crystal's, and the bare levels the strained film's.", "hse06_gap_eV": 3.86, "r2scan_rvv10_gap_without_spin_orbit_coupling_eV": 2.74, "spin_orbit_coupling_included": true, "bare_ionisation_energy_eV": 6.78, "bare_electron_affinity_eV": 2.92}, "fit": "3 cells of SrZnO₂(001) on 2 of Nb₂O₅(100), with [100] along [001], in 54.0 Å² and 180 atoms; the film is strained by −2.6% and −4.2% in the plane and +2.2% along its normal", "values": {"valence_offset_eV": 0.22, "conduction_offset_eV": -0.03, "work_of_separation_J_per_m2": 1.83, "shortest_distance_across_A": 1.93, "interface_dipole_eV": -1.78, "alignment": "between types I and II, as the two conduction edges are nearly level"}, "standard_errors": {}, "definitions": {"valence_offset_eV": "The film's valence edge less the substrate's.", "conduction_offset_eV": "The film's conduction edge less the substrate's.", "work_of_separation_J_per_m2": "The energy to part the interface into two relaxed slabs, with the film still strained.", "shortest_distance_across_A": "The shortest distance between an atom of the substrate and one of the film.", "interface_dipole_eV": "How far joining raises the film's levels against the substrate's, from where a common vacuum level puts them."}, "search": ["the learned potential PET-MAD, with D3's dispersion, relaxed 32 placings, and has a work of separation of 1.79 J/m² for this one", "Nb₂O₅ ends, before relaxing and in one cell of its face, in O₂, Nb₂ at 0.8 Å, O₂ at 1.2 Å, O₂ at 2.5 Å", "SrZnO₂ ends, before relaxing and in one cell of its face, in O, SrZn at 1.0 Å, O₂ at 2.4 Å"], "other_endings": [], "bonding": "shortest distance across 1.93 Å (Zn–O, the film's atom first); contacts within 1.17 times their covalent radii and 0.7 Å of both atoms' shortest: Zn–O 1.9 per nm² at 1.93 Å, O–Nb 5.6 per nm² at 2.00–2.20 Å, Sr–O 11.1 per nm² at 2.38–2.66 Å", "structure": {"cell_A": [[0.0, 5.545, 0.0], [-9.736, 0.0, 0.0], [0.0, 0.0, 53.76]], "symbols": "O O Nb Nb O O O O O O Nb Nb O O O O Nb Nb O O O O O O Nb Nb O O O O Nb Nb O O O O O O Nb Nb O O O O Nb Nb O O O O O O Nb Nb O O O O Nb Nb O O O O O O Nb Nb O O O O Nb Nb O O O O O O Nb Nb O O O Zn Sr O O Sr Zn O O Zn Sr O O Sr Zn O O Zn Sr O O Sr Zn O O Zn Sr O O Sr Zn O O Zn Sr O O Sr Zn O O Zn Sr O O Sr Zn O O Zn Sr O O Sr Zn O O Zn Sr O O Sr Zn O O Zn Sr O O Sr Zn O O Zn Sr O O Sr Zn O O Zn Sr O O Sr Zn O O Zn Sr O O Sr Zn O", "substrate_atoms": 84, "positions_from_the_learned_potential_A": [[-4.73, 5.12, 6.51], [-0.14, 2.35, 6.51], [-3.79, 3.54, 7.31], [-1.09, 0.77, 7.31], [-2.54, 2.12, 7.3], [-2.33, 4.9, 7.29], [-0.51, 0.87, 9.1], [-4.36, 3.64, 9.1], [-2.15, 2.78, 10.44], [-2.72, 0.01, 10.44], [-1.18, 1.32, 10.84], [-3.68, 4.09, 10.84], [-0.35, 4.97, 11.65], [-4.52, 2.2, 11.65], [-2.08, 1.14, 12.74], [-2.79, 3.91, 12.74], [-1.26, 4.81, 13.55], [-3.61, 2.03, 13.55], [-0.28, 3.34, 13.94], [-4.59, 0.57, 13.94], [-2.92, 2.5, 15.27], [-1.95, 5.27, 15.27], [-4.59, 4.43, 16.61], [-0.28, 1.66, 16.61], [-3.61, 2.97, 17.0], [-1.26, 0.19, 17.0], [-2.79, 1.09, 17.81], [-2.08, 3.86, 17.81], [-4.51, 2.81, 18.9], [-0.36, 0.04, 18.92], [-3.7, 0.92, 19.71], [-1.19, 3.7, 19.74], [-2.78, 4.97, 20.1], [-2.13, 2.2, 20.13], [-0.59, 4.16, 21.45], [-4.4, 1.48, 21.38], [-2.01, 0.46, 22.61], [-2.87, 3.36, 22.98], [-1.19, 4.3, 23.32], [-3.4, 1.5, 23.05], [-0.02, 2.83, 23.45], [-4.73, 0.13, 23.63], [-9.59, 5.12, 6.51], [-5.01, 2.35, 6.51], [-8.66, 3.54, 7.31], [-5.95, 0.77, 7.31], [-7.41, 2.12, 7.3], [-7.2, 4.9, 7.29], [-5.38, 0.87, 9.1], [-9.22, 3.64, 9.1], [-7.02, 2.78, 10.44], [-7.58, 0.01, 10.44], [-6.05, 1.32, 10.84], [-8.55, 4.09, 10.84], [-5.22, 4.97, 11.65], [-9.38, 2.2, 11.65], [-6.95, 1.14, 12.74], [-7.65, 3.91, 12.74], [-6.13, 4.81, 13.55], [-8.48, 2.03, 13.55], [-5.14, 3.34, 13.94], [-9.46, 0.57, 13.94], [-7.79, 2.5, 15.27], [-6.82, 5.27, 15.27], [-9.46, 4.43, 16.61], [-5.14, 1.66, 16.61], [-8.48, 2.97, 17.0], [-6.13, 0.19, 17.0], [-7.65, 1.09, 17.81], [-6.95, 3.86, 17.81], [-9.38, 2.79, 18.93], [-5.24, 0.03, 18.9], [-8.54, 0.91, 19.7], [-6.04, 3.69, 19.71], [-7.6, 4.97, 20.03], [-7.02, 2.23, 20.08], [-5.54, 4.19, 21.51], [-8.92, 1.15, 21.59], [-7.32, 5.32, 23.93], [-6.88, 2.47, 23.13], [-5.93, 4.24, 23.36], [-8.47, 1.5, 23.36], [-3.2, 1.52, 24.98], [-0.08, 0.13, 24.28], [-0.11, 0.02, 47.25], [-8.22, 5.15, 46.44], [-0.11, 2.27, 46.26], [-8.22, 3.73, 45.09], [-8.22, 1.01, 44.85], [-0.11, 5.13, 43.63], [-8.22, 2.41, 43.55], [-0.11, 2.76, 42.53], [-8.22, 5.49, 41.65], [-0.11, 0.23, 40.6], [-8.22, 3.04, 40.6], [-0.11, 1.64, 39.28], [-0.11, 4.41, 39.14], [-8.22, 0.27, 37.82], [-0.11, 3.0, 37.82], [-8.22, 2.72, 36.77], [-0.11, 0.01, 35.87], [-8.22, 5.28, 34.81], [-0.11, 2.47, 34.82], [-8.22, 3.87, 33.49], [-8.22, 1.1, 33.36], [-0.11, 5.24, 32.03], [-8.22, 2.51, 32.04], [-0.11, 2.78, 30.99], [-8.21, 0.02, 30.09], [-0.11, 0.25, 29.07], [-8.21, 3.0, 29.05], [-0.14, 1.65, 27.73], [-0.06, 4.38, 27.68], [-8.24, 0.14, 26.37], [-0.11, 3.02, 26.24], [-8.25, 2.34, 25.42], [-3.35, 0.02, 47.25], [-1.73, 5.15, 46.44], [-3.35, 2.27, 46.26], [-1.73, 3.73, 45.09], [-1.73, 1.01, 44.85], [-3.35, 5.13, 43.63], [-1.73, 2.41, 43.55], [-3.35, 2.76, 42.53], [-1.73, 5.49, 41.65], [-3.35, 0.23, 40.6], [-1.73, 3.04, 40.6], [-3.35, 1.64, 39.28], [-3.35, 4.41, 39.14], [-1.73, 0.27, 37.82], [-3.35, 3.0, 37.82], [-1.73, 2.72, 36.77], [-3.35, 0.01, 35.87], [-1.73, 5.28, 34.81], [-3.35, 2.47, 34.82], [-1.73, 3.87, 33.49], [-1.73, 1.1, 33.36], [-3.35, 5.24, 32.03], [-1.73, 2.51, 32.04], [-3.35, 2.78, 30.99], [-1.76, 5.52, 30.07], [-3.38, 0.28, 29.0], [-1.75, 3.08, 29.03], [-3.37, 1.71, 27.73], [-3.42, 4.45, 27.52], [-1.69, 0.34, 26.39], [-3.34, 3.1, 26.09], [-1.62, 3.76, 25.27], [-6.6, 0.02, 47.25], [-4.98, 5.15, 46.44], [-6.6, 2.27, 46.26], [-4.98, 3.73, 45.09], [-4.98, 1.01, 44.85], [-6.6, 5.13, 43.63], [-4.98, 2.41, 43.55], [-6.6, 2.76, 42.53], [-4.98, 5.49, 41.65], [-6.6, 0.23, 40.6], [-4.98, 3.04, 40.6], [-6.6, 1.64, 39.28], [-6.6, 4.41, 39.14], [-4.98, 0.27, 37.82], [-6.6, 3.0, 37.82], [-4.98, 2.72, 36.77], [-6.6, 0.01, 35.87], [-4.98, 5.28, 34.81], [-6.6, 2.47, 34.82], [-4.98, 3.87, 33.49], [-4.98, 1.1, 33.36], [-6.6, 5.24, 32.03], [-4.98, 2.51, 32.04], [-6.6, 2.78, 30.99], [-4.97, 5.5, 30.1], [-6.57, 0.21, 29.03], [-4.97, 3.06, 29.01], [-6.52, 1.59, 27.67], [-6.62, 4.36, 27.61], [-4.94, 0.3, 26.19], [-6.66, 2.95, 26.27], [-5.22, 3.5, 25.08]], "relaxed_positions_A": [[-4.73, 5.12, 6.51], [-0.14, 2.35, 6.51], [-3.79, 3.54, 7.31], [-1.09, 0.77, 7.31], [-2.54, 2.12, 7.3], [-2.33, 4.9, 7.29], [-0.51, 0.87, 9.1], [-4.36, 3.64, 9.1], [-2.15, 2.78, 10.44], [-2.72, 0.01, 10.44], [-1.18, 1.32, 10.84], [-3.68, 4.09, 10.84], [-0.35, 4.97, 11.65], [-4.52, 2.2, 11.65], [-2.08, 1.14, 12.74], [-2.79, 3.91, 12.74], [-1.26, 4.81, 13.55], [-3.61, 2.03, 13.55], [-0.28, 3.34, 13.94], [-4.59, 0.57, 13.94], [-2.92, 2.5, 15.27], [-1.95, 5.27, 15.27], [-4.59, 4.43, 16.61], [-0.28, 1.66, 16.61], [-3.61, 2.97, 17.0], [-1.26, 0.19, 17.0], [-2.79, 1.09, 17.81], [-2.08, 3.86, 17.81], [-4.51, 2.82, 18.9], [-0.36, 0.04, 18.93], [-3.71, 0.93, 19.71], [-1.19, 3.71, 19.75], [-2.77, 4.98, 20.09], [-2.14, 2.21, 20.13], [-0.57, 4.17, 21.45], [-4.41, 1.47, 21.37], [-2.03, 0.48, 22.61], [-2.89, 3.39, 22.98], [-1.2, 4.32, 23.32], [-3.41, 1.52, 23.05], [-0.03, 2.85, 23.45], [-4.76, 0.18, 23.63], [-9.59, 5.12, 6.51], [-5.01, 2.35, 6.51], [-8.66, 3.54, 7.31], [-5.95, 0.77, 7.31], [-7.41, 2.12, 7.3], [-7.2, 4.9, 7.29], [-5.38, 0.87, 9.1], [-9.22, 3.64, 9.1], [-7.02, 2.78, 10.44], [-7.58, 0.01, 10.44], [-6.05, 1.32, 10.84], [-8.55, 4.09, 10.84], [-5.22, 4.97, 11.65], [-9.38, 2.2, 11.65], [-6.95, 1.14, 12.74], [-7.65, 3.91, 12.74], [-6.13, 4.81, 13.55], [-8.48, 2.03, 13.55], [-5.14, 3.34, 13.94], [-9.46, 0.57, 13.94], [-7.79, 2.5, 15.27], [-6.82, 5.27, 15.27], [-9.46, 4.43, 16.61], [-5.14, 1.66, 16.61], [-8.48, 2.97, 17.0], [-6.13, 0.19, 17.0], [-7.65, 1.09, 17.81], [-6.95, 3.86, 17.81], [-9.38, 2.79, 18.93], [-5.24, 0.03, 18.9], [-8.55, 0.92, 19.71], [-6.04, 3.7, 19.72], [-7.59, 4.97, 20.04], [-7.02, 2.23, 20.09], [-5.49, 4.19, 21.5], [-8.96, 1.17, 21.58], [-7.32, 5.34, 23.91], [-6.89, 2.5, 23.09], [-5.92, 4.26, 23.34], [-8.47, 1.53, 23.36], [-3.19, 1.52, 24.97], [-0.08, 0.15, 24.27], [-0.1, 0.04, 47.24], [-8.21, 5.18, 46.43], [-0.1, 2.3, 46.25], [-8.22, 3.75, 45.08], [-8.22, 1.04, 44.85], [-0.1, 5.16, 43.62], [-8.21, 2.44, 43.54], [-0.1, 2.79, 42.52], [-8.21, 5.52, 41.64], [-0.1, 0.26, 40.59], [-8.21, 3.07, 40.6], [-0.1, 1.66, 39.27], [-0.1, 4.44, 39.14], [-8.21, 0.29, 37.81], [-0.1, 3.03, 37.82], [-8.21, 2.75, 36.76], [-0.1, 0.04, 35.86], [-8.21, 5.3, 34.81], [-0.1, 2.49, 34.81], [-8.21, 3.9, 33.49], [-8.21, 1.12, 33.35], [-0.1, 5.26, 32.03], [-8.21, 2.53, 32.03], [-0.1, 2.81, 30.98], [-8.2, 0.03, 30.07], [-0.1, 0.24, 29.06], [-8.2, 2.99, 29.05], [-0.12, 1.65, 27.72], [-0.05, 4.37, 27.67], [-8.24, 0.14, 26.36], [-0.1, 3.02, 26.22], [-8.24, 2.33, 25.39], [-3.35, 0.04, 47.24], [-1.72, 5.18, 46.43], [-3.35, 2.3, 46.25], [-1.73, 3.75, 45.08], [-1.73, 1.04, 44.85], [-3.35, 5.16, 43.62], [-1.72, 2.44, 43.54], [-3.34, 2.79, 42.52], [-1.72, 5.52, 41.64], [-3.35, 0.26, 40.59], [-1.72, 3.07, 40.6], [-3.35, 1.66, 39.27], [-3.35, 4.44, 39.14], [-1.72, 0.29, 37.81], [-3.35, 3.03, 37.82], [-1.72, 2.75, 36.76], [-3.35, 0.04, 35.86], [-1.72, 5.3, 34.81], [-3.35, 2.49, 34.81], [-1.72, 3.9, 33.49], [-1.72, 1.12, 33.35], [-3.35, 5.26, 32.03], [-1.72, 2.53, 32.03], [-3.35, 2.81, 30.98], [-1.75, 5.52, 30.06], [-3.37, 0.27, 29.0], [-1.74, 3.07, 29.03], [-3.36, 1.71, 27.73], [-3.4, 4.44, 27.52], [-1.68, 0.34, 26.39], [-3.33, 3.09, 26.08], [-1.62, 3.77, 25.25], [-6.59, 0.04, 47.24], [-4.97, 5.18, 46.43], [-6.59, 2.3, 46.25], [-4.97, 3.75, 45.08], [-4.97, 1.04, 44.85], [-6.59, 5.16, 43.62], [-4.97, 2.44, 43.54], [-6.59, 2.79, 42.52], [-4.97, 5.52, 41.64], [-6.59, 0.26, 40.59], [-4.97, 3.07, 40.6], [-6.59, 1.66, 39.27], [-6.59, 4.44, 39.14], [-4.97, 0.29, 37.81], [-6.59, 3.03, 37.82], [-4.97, 2.75, 36.76], [-6.59, 0.04, 35.86], [-4.97, 5.3, 34.81], [-6.59, 2.49, 34.81], [-4.97, 3.9, 33.49], [-4.97, 1.12, 33.35], [-6.59, 5.26, 32.03], [-4.97, 2.53, 32.03], [-6.59, 2.81, 30.98], [-4.97, 5.51, 30.08], [-6.56, 0.21, 29.01], [-4.96, 3.05, 29.01], [-6.52, 1.59, 27.66], [-6.61, 4.36, 27.59], [-4.93, 0.3, 26.2], [-6.65, 2.95, 26.25], [-5.22, 3.51, 25.05]], "largest_force_eV_per_A": 0.019}, "notes_on_the_results": {"warnings": ["The joined cell has rearranged, moving an atom of O in Nb₂O₅ by 2.6 Å, and another search could end elsewhere.", "The crystals have begun to react or mix, and the values include that. These atoms have lost at least half of their shortest bonds to their own crystal, and are bonded to the other: 1 O of Nb₂O₅ (from Nb to Zn)."]}, "run_times": ["structure search with the learned potential PET-MAD and D3 (180 atoms): 395 s on 16 vCPUs (AMD EPYC).", "r²SCAN+rVV10 potentials and edges of a bulk crystal in our DFT code, 2 runs (14 to 16 atoms): 8 to 10 s each on 16 vCPUs (Intel Xeon).", "HSE06 band edges of a bulk crystal in our DFT code, 2 runs (14 to 16 atoms): 8 to 19 s each on 16 vCPUs (AMD EPYC, Intel Xeon).", "r²SCAN+rVV10 relaxation of a slab in our DFT code, 3 runs (84 to 180 atoms): 77 to 578 s each on 16 vCPUs (AMD EPYC, Intel Xeon).", "r²SCAN+rVV10 single point of a slab in our DFT code, 3 runs (84 to 180 atoms): 19 to 369 s each on 16 vCPUs (AMD EPYC, Intel Xeon)."]}